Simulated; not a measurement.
{"material": "Fd-3m La₂Zr₂O₇(110) on I-42d AgInTe₂(110)", "family": "junctions of semiconductors and insulators", "design": {"substrate": "AgInTe2", "film": "La2Zr2O7", "fit": 1}, "method": "One abrupt interface between two stoichiometric slabs in vacuum, at 0 K, with the film strained to the substrate. Indices are on the axes of each space group's standard setting. Each crystal was relaxed beforehand in r²SCAN+rVV10 in VASP. The learned potential PET-MAD ranked its faces and endings, and with D3 chose the arrangement, and but for magnetic metals and some other magnets set the film's thinning and inner displacements and each slab's far face, which DFT holds as they are. r²SCAN+rVV10 in our DFT code (PAW, 480 eV, dipole correction) relaxed up to 6 Å on each side of the interface, and the same atoms of each slab alone, for up to three pairs of endings. The values are those of the pair with the highest work of separation less the cost of its two cuts, which is the potential's less what the bare slabs gain in DFT. Band edges are those of the unstrained bulk crystals in HSE06, plus any spin–orbit shift from r²SCAN in VASP, lined up by the atoms' potentials in each slab's middle, and followed to the interface along any field there.", "check_against_measurements": {"summary": "The valence offsets were compared with published measurements on 103 pairs, whatever face was measured, and the conduction offsets on 40, many of them derived from measured gaps. They were 0.91 and 0.93 eV off (root mean square). Half of the valence offsets were within 0.38 eV, but 19 missed by over 1 eV, and the worst by 3.9 eV. Sorted afterwards, those with a face that is said to be made neutral by a partly filled plane, or with a warning of a field, did no better than predicting no change, and those with a gap of over 6 eV were about 1.2 eV off. The work and the dipole are unchecked. About a fifth of the library was added after this comparison: most of its magnets, ordered alloys and semimetals, every crystal of over 24 atoms, and those with Pr, Nd or a noble gas.", "properties": {"valence offset": {"bar": "missed, with a mean error in a change of 0.92 eV, against a bar of 0.35 and 1.76 for predicting no change", "least_change_taken_as_resolved": "0.95 eV"}, "conduction offset": {"bar": "missed, with a mean error in a change of 0.70 eV, against a bar of 0.35 and 1.42 for predicting no change", "least_change_taken_as_resolved": "0.95 eV"}}}, "known_limit": "Our DFT code often warns that a k-mesh, which is shifted off Γ, lacks the crystal's symmetry. For 107 bulk crystals with that warning, the HSE06 gaps were within 0.1 eV of VASP's. Its effect on the slabs is untested.", "warnings": ["Nothing tests how far the two crystals would react in time, or whether this interface could be grown. Other faces, endings or oxygen contents can give very different values."], "caution": "Some of these results are doubtful; see the notes after them.", "substrate": {"formula": "AgInTe2", "space_group": "I-42d", "lattice_lengths_A": [6.496, 6.496, 12.691], "face": "(110)", "cells_in_the_ending": 1, "outer_planes_before_relaxing": "AgInTe₂, AgInTe₂ at 2.3 Å", "on_the_relaxed_bare_face": "each element's outermost atom lies at a depth of 0.0 Å for Te, 1.1 Å for In and 1.2 Å for Ag", "hse06_gap_eV": 0.8, "r2scan_rvv10_gap_without_spin_orbit_coupling_eV": 0.55, "spin_orbit_coupling_included": true, "bare_ionisation_energy_eV": 5.24, "bare_electron_affinity_eV": 4.44}, "film": {"formula": "La2Zr2O7", "space_group": "Fd-3m", "lattice_lengths_A": [10.784, 10.784, 10.784], "face": "(110)", "cells_in_the_ending": 1, "outer_planes_before_relaxing": "O₂, LaZr at 0.3 Å, O₂ at 0.7 Å, La₂Zr₂O₆ at 2.2 Å (the cut goes through a plane of O₄, and leaves it partly filled, with O₂)", "on_the_relaxed_bare_face": "each element's outermost atom lies at a depth of 0.0 Å for O, 0.2 Å for La and 0.3 Å for Zr", "note": "The lattice lengths are the unstrained crystal's, and the bare levels the strained film's.", "hse06_gap_eV": 5.55, "r2scan_rvv10_gap_without_spin_orbit_coupling_eV": 4.49, "spin_orbit_coupling_included": true, "bare_ionisation_energy_eV": 6.64, "bare_electron_affinity_eV": 1.09}, "fit": "2 cells of La₂Zr₂O₇(110) on 3 of AgInTe₂(110), with [1-10] along [1-11], in 174.9 Å² and 340 atoms; the film is strained by +4.3% and +1.9% in the plane and −1.9% along its normal", "values": {"valence_offset_eV": -2.51, "conduction_offset_eV": 2.24, "work_of_separation_J_per_m2": 0.41, "shortest_distance_across_A": 2.08, "interface_dipole_eV": -1.11, "alignment": "straddling (type I), with the lower conduction edge in AgInTe₂ and the higher valence edge in AgInTe₂"}, "standard_errors": {}, "definitions": {"valence_offset_eV": "The film's valence edge less the substrate's.", "conduction_offset_eV": "The film's conduction edge less the substrate's.", "work_of_separation_J_per_m2": "The energy to part the interface into two relaxed slabs, with the film still strained.", "shortest_distance_across_A": "The shortest distance between an atom of the substrate and one of the film.", "interface_dipole_eV": "How far joining raises the film's levels against the substrate's, from where a common vacuum level puts them."}, "search": ["the learned potential PET-MAD, with D3's dispersion, relaxed 32 placings, and has a work of separation of 0.41 J/m² for this one", "AgInTe₂ ends, before relaxing and in one cell of its face, in AgInTe₂, AgInTe₂ at 2.3 Å", "La₂Zr₂O₇ ends, before relaxing and in one cell of its face, in O₂, LaZr at 0.3 Å, O₂ at 0.7 Å, La₂Zr₂O₆ at 2.2 Å (the cut goes through a plane of O₄, and leaves it partly filled, with O₂)"], "other_endings": [], "bonding": "shortest distance across 2.08 Å (O–In, the film's atom first); contacts within 1.17 times their covalent radii and 0.7 Å of both atoms' shortest: O–In 1.1 per nm² at 2.08–2.13 Å, O–Ag 0.6 per nm² at 2.34 Å, Zr–Te 1.1 per nm² at 3.09–3.21 Å, La–Te 1.7 per nm² at 3.58–3.80 Å", "structure": {"cell_A": [[7.834, 0.0, 0.0], [0.495, 22.326, 0.0], [0.0, 0.0, 56.0]], "symbols": "Te Ag In Te Te Ag In Te Te Ag In Te Te Ag In Te Te Ag In Te Te Ag In Te Te Ag In Te Te Ag In Te Te Ag In Te Te Ag In Te Te Ag In Te Te Ag In Te Te Ag In Te Te Ag In Te Te Ag In Te Te Ag In Te Te Ag In Te Te Ag In Te Te Ag In Te Te Ag In Te Te Ag In Te Te Ag In Te Te Ag In Te Te Ag In Te Te Ag In Te Te Ag In Te Te Ag In Te Te Ag In Te Te Ag In Te Te Ag In Te O O La Zr O O La La Zr Zr O O O O O O O O O O La La Zr Zr O O O O La La Zr Zr O O O O O O O O O O La La Zr Zr O O O O La La Zr Zr O O O O O O O O O O La La Zr Zr O O O O La La Zr Zr O O O O O O O O O O La La Zr Zr O O O O La La Zr Zr O O O O O O O O La Zr O O O O La Zr O O La La Zr Zr O O O O O O O O O O La La Zr Zr O O O O La La Zr Zr O O O O O O O O O O La La Zr Zr O O O O La La Zr Zr O O O O O O O O O O La La Zr Zr O O O O La La Zr Zr O O O O O O O O O O La La Zr Zr O O O O La La Zr Zr O O O O O O O O La Zr O O", "substrate_atoms": 120, "positions_from_the_learned_potential_A": [[3.86, 2.85, 7.53], [0.92, 7.6, 8.28], [6.21, 4.16, 8.23], [6.59, 6.55, 7.03], [2.86, 6.51, 9.86], [0.78, 22.03, 9.55], [2.59, 3.72, 9.85], [7.85, 2.61, 9.86], [6.66, 6.5, 12.08], [6.61, 3.72, 12.1], [3.92, 0.0, 12.1], [3.99, 2.81, 12.12], [0.07, 2.81, 14.38], [2.69, 3.72, 14.4], [0.0, 0.0, 14.4], [2.74, 6.5, 14.42], [3.97, 2.77, 16.68], [3.92, 0.0, 16.7], [6.61, 3.72, 16.7], [6.68, 6.53, 16.72], [2.77, 6.53, 18.98], [0.0, 0.0, 18.99], [2.69, 3.72, 18.99], [7.88, 2.77, 19.01], [6.66, 6.5, 21.27], [6.61, 3.72, 21.29], [3.92, 0.0, 21.29], [3.99, 2.81, 21.31], [0.07, 2.81, 23.57], [2.69, 3.72, 23.59], [0.0, 0.0, 23.59], [2.74, 6.5, 23.61], [3.93, 2.96, 26.16], [4.12, 0.13, 26.03], [6.49, 3.89, 25.71], [6.83, 6.63, 25.88], [2.49, 6.95, 28.9], [7.9, 21.87, 27.78], [2.4, 4.31, 28.31], [0.44, 2.55, 27.41], [1.42, 10.29, 7.53], [6.3, 15.04, 8.28], [3.77, 11.6, 8.23], [4.14, 13.99, 7.03], [0.42, 13.95, 9.86], [5.67, 7.15, 9.55], [7.97, 11.16, 9.85], [5.4, 10.05, 9.86], [4.21, 13.94, 12.08], [4.16, 11.16, 12.1], [1.47, 7.44, 12.1], [1.54, 10.25, 12.12], [5.46, 10.25, 14.38], [8.08, 11.16, 14.4], [5.39, 7.44, 14.4], [8.13, 13.94, 14.42], [1.52, 10.22, 16.68], [1.47, 7.44, 16.7], [4.16, 11.16, 16.7], [4.24, 13.97, 16.72], [0.32, 13.97, 18.98], [5.39, 7.44, 18.99], [8.08, 11.16, 18.99], [5.44, 10.22, 19.01], [4.21, 13.94, 21.27], [4.16, 11.16, 21.29], [1.47, 7.44, 21.29], [1.54, 10.25, 21.31], [5.46, 10.25, 23.57], [8.08, 11.16, 23.59], [5.39, 7.44, 23.59], [8.13, 13.94, 23.61], [1.51, 9.96, 25.74], [1.89, 7.18, 26.19], [4.07, 11.04, 25.88], [3.96, 13.87, 26.01], [7.81, 13.86, 27.73], [4.71, 7.29, 27.43], [7.86, 11.08, 27.79], [5.32, 10.07, 28.18], [6.81, 17.73, 7.53], [3.36, 0.16, 8.28], [1.32, 19.04, 8.23], [1.69, 21.43, 7.03], [5.81, 21.4, 9.86], [3.22, 14.59, 9.55], [5.53, 18.6, 9.85], [2.96, 17.49, 9.86], [1.77, 21.38, 12.08], [1.72, 18.6, 12.1], [6.86, 14.88, 12.1], [6.93, 17.69, 12.12], [3.01, 17.69, 14.38], [5.64, 18.6, 14.4], [2.94, 14.88, 14.4], [5.69, 21.38, 14.42], [6.91, 17.66, 16.68], [6.86, 14.88, 16.7], [1.72, 18.6, 16.7], [1.79, 21.41, 16.72], [5.71, 21.41, 18.98], [2.94, 14.88, 18.99], [5.64, 18.6, 18.99], [2.99, 17.66, 19.01], [1.77, 21.38, 21.27], [1.72, 18.6, 21.29], [6.86, 14.88, 21.29], [6.93, 17.69, 21.31], [3.01, 17.69, 23.57], [5.64, 18.6, 23.59], [2.94, 14.88, 23.59], [5.69, 21.38, 23.61], [6.93, 17.5, 25.78], [6.42, 14.8, 25.5], [1.69, 18.61, 25.87], [1.88, 21.39, 25.86], [5.33, 21.18, 28.45], [2.41, 15.12, 27.96], [5.19, 18.7, 27.47], [2.75, 17.79, 28.36], [3.25, 11.8, 48.97], [7.69, 11.67, 48.97], [5.13, 13.2, 48.73], [1.45, 12.86, 48.64], [7.67, 3.28, 48.41], [2.84, 3.26, 48.39], [7.32, 10.31, 47.02], [3.43, 10.24, 46.93], [7.24, 4.45, 46.83], [3.16, 4.48, 46.79], [5.35, 11.84, 46.95], [1.42, 9.07, 46.82], [1.29, 5.34, 46.8], [5.19, 3.84, 47.04], [1.48, 12.13, 46.84], [5.32, 8.73, 46.95], [7.46, 3.22, 45.31], [6.8, 6.09, 45.58], [3.68, 6.11, 45.58], [2.91, 3.22, 45.29], [1.34, 7.43, 45.27], [5.41, 12.93, 44.96], [1.48, 12.94, 44.96], [5.3, 7.57, 45.22], [3.09, 11.68, 44.71], [3.73, 8.88, 44.72], [6.91, 8.84, 44.69], [7.68, 11.68, 44.71], [3.27, 4.68, 43.19], [7.18, 4.67, 43.19], [3.39, 10.26, 43.19], [7.3, 10.25, 43.19], [1.32, 6.04, 43.19], [5.21, 3.31, 43.19], [5.36, 11.13, 43.19], [1.42, 9.38, 43.2], [5.27, 6.57, 43.19], [1.51, 13.94, 43.19], [3.71, 8.86, 41.64], [3.07, 11.65, 41.64], [7.68, 11.66, 41.64], [6.93, 8.85, 41.64], [5.41, 13.05, 41.32], [1.37, 7.47, 41.32], [5.29, 7.47, 41.32], [1.49, 13.05, 41.32], [6.86, 6.07, 41.0], [7.5, 3.28, 41.0], [2.89, 3.27, 41.0], [3.64, 6.08, 41.0], [7.31, 10.26, 39.45], [3.39, 10.26, 39.45], [7.18, 4.68, 39.45], [3.26, 4.67, 39.45], [5.36, 11.63, 39.45], [1.41, 8.89, 39.45], [1.32, 5.55, 39.45], [5.21, 3.8, 39.45], [1.47, 12.15, 39.45], [5.3, 8.36, 39.45], [7.5, 3.28, 37.9], [6.86, 6.07, 37.9], [3.64, 6.08, 37.9], [2.89, 3.27, 37.9], [1.37, 7.47, 37.58], [5.41, 13.05, 37.58], [1.49, 13.05, 37.58], [5.28, 7.47, 37.58], [3.07, 11.66, 37.26], [3.71, 8.86, 37.26], [6.93, 8.85, 37.26], [7.68, 11.67, 37.26], [3.27, 4.68, 35.71], [7.18, 4.67, 35.71], [3.39, 10.26, 35.71], [7.3, 10.25, 35.71], [1.32, 6.04, 35.71], [5.21, 3.31, 35.71], [5.36, 11.13, 35.7], [1.42, 9.38, 35.71], [5.27, 6.57, 35.71], [1.51, 13.94, 35.71], [3.76, 8.88, 34.2], [3.1, 11.7, 34.21], [7.68, 11.68, 34.19], [6.94, 8.84, 34.2], [5.42, 12.89, 33.94], [1.34, 7.44, 33.64], [5.31, 7.59, 33.69], [1.47, 12.95, 33.91], [6.8, 6.09, 33.36], [7.42, 3.22, 33.64], [2.87, 3.24, 33.49], [3.68, 6.11, 33.28], [7.35, 10.25, 31.92], [3.46, 10.26, 31.88], [7.2, 4.45, 32.12], [3.15, 4.56, 32.05], [5.47, 11.87, 31.91], [1.48, 9.04, 32.11], [1.26, 5.32, 32.07], [5.17, 3.84, 31.83], [1.51, 12.1, 32.08], [5.38, 8.75, 31.98], [7.6, 3.13, 30.67], [2.88, 3.47, 30.23], [5.16, 13.32, 30.1], [1.56, 12.87, 30.24], [3.33, 11.88, 30.06], [0.4, 11.17, 29.84], [3.0, 0.64, 48.97], [7.44, 0.51, 48.97], [4.88, 2.04, 48.73], [1.2, 1.69, 48.64], [7.91, 14.44, 48.41], [3.09, 14.42, 48.39], [7.56, 21.47, 47.02], [3.67, 21.4, 46.93], [7.49, 15.61, 46.83], [3.41, 15.65, 46.79], [5.1, 0.68, 46.95], [1.67, 20.23, 46.82], [1.54, 16.5, 46.8], [5.44, 15.0, 47.04], [1.23, 0.97, 46.84], [5.57, 19.89, 46.95], [7.71, 14.38, 45.31], [7.05, 17.25, 45.58], [3.92, 17.27, 45.58], [3.16, 14.39, 45.29], [1.58, 18.59, 45.27], [5.16, 1.77, 44.96], [1.23, 1.78, 44.96], [5.55, 18.74, 45.22], [2.84, 0.51, 44.71], [3.98, 20.05, 44.72], [7.15, 20.01, 44.69], [7.43, 0.52, 44.71], [3.51, 15.84, 43.19], [7.43, 15.84, 43.19], [3.64, 21.42, 43.19], [7.55, 21.42, 43.19], [1.57, 17.21, 43.19], [5.46, 14.47, 43.19], [5.61, 22.29, 43.19], [1.66, 20.55, 43.2], [5.51, 17.73, 43.19], [1.26, 2.78, 43.19], [3.96, 20.02, 41.64], [2.82, 0.49, 41.64], [7.44, 0.5, 41.64], [7.18, 20.02, 41.64], [5.16, 1.88, 41.32], [1.62, 18.63, 41.32], [5.53, 18.63, 41.32], [1.24, 1.88, 41.32], [7.11, 17.24, 41.0], [7.75, 14.44, 41.0], [3.13, 14.43, 41.0], [3.89, 17.25, 41.0], [7.55, 21.42, 39.45], [3.64, 21.42, 39.45], [7.43, 15.84, 39.45], [3.51, 15.84, 39.45], [5.11, 0.46, 39.45], [1.66, 20.05, 39.45], [1.57, 16.71, 39.45], [5.46, 14.97, 39.45], [1.23, 0.99, 39.45], [5.55, 19.53, 39.45], [7.75, 14.44, 37.9], [7.11, 17.23, 37.9], [3.89, 17.24, 37.9], [3.14, 14.43, 37.9], [1.62, 18.63, 37.58], [5.16, 1.88, 37.58], [1.25, 1.88, 37.58], [5.53, 18.63, 37.58], [2.82, 0.49, 37.26], [3.96, 20.02, 37.26], [7.17, 20.01, 37.26], [7.44, 0.5, 37.26], [3.51, 15.84, 35.71], [7.43, 15.84, 35.71], [3.64, 21.42, 35.71], [7.55, 21.42, 35.71], [1.57, 17.21, 35.71], [5.46, 14.47, 35.71], [5.61, 22.29, 35.7], [1.66, 20.55, 35.71], [5.51, 17.73, 35.71], [1.26, 2.78, 35.71], [3.98, 20.04, 34.2], [2.86, 0.54, 34.2], [7.42, 0.52, 34.21], [7.16, 20.01, 34.21], [5.17, 1.75, 33.93], [1.59, 18.62, 33.66], [5.54, 18.72, 33.71], [1.23, 1.78, 33.92], [7.05, 17.24, 33.42], [7.63, 14.4, 33.67], [3.13, 14.41, 33.53], [3.87, 17.28, 33.34], [7.53, 21.37, 31.93], [3.69, 21.43, 31.91], [7.44, 15.61, 32.12], [3.36, 15.73, 32.07], [5.18, 0.67, 31.93], [1.71, 20.2, 32.06], [1.48, 16.53, 32.03], [5.4, 15.2, 31.73], [1.2, 0.94, 32.09], [5.58, 19.87, 31.99], [7.84, 14.13, 30.86], [3.04, 14.49, 30.42], [5.08, 2.03, 30.11], [1.16, 1.64, 30.23], [3.0, 0.77, 30.09], [7.5, 0.36, 29.97]], "relaxed_positions_A": [[3.86, 2.85, 7.53], [0.92, 7.6, 8.28], [6.21, 4.16, 8.23], [6.59, 6.55, 7.03], [2.86, 6.51, 9.86], [0.78, 22.03, 9.55], [2.59, 3.72, 9.85], [7.85, 2.61, 9.86], [6.66, 6.5, 12.08], [6.61, 3.72, 12.1], [3.92, 0.0, 12.1], [3.99, 2.81, 12.12], [0.07, 2.81, 14.38], [2.69, 3.72, 14.4], [0.0, 0.0, 14.4], [2.74, 6.5, 14.42], [3.97, 2.77, 16.68], [3.92, 0.0, 16.7], [6.61, 3.72, 16.7], [6.68, 6.53, 16.72], [2.77, 6.53, 18.98], [0.0, 0.0, 18.99], [2.69, 3.72, 18.99], [7.88, 2.77, 19.01], [6.66, 6.5, 21.27], [6.61, 3.72, 21.29], [3.92, 0.0, 21.29], [3.99, 2.81, 21.31], [0.07, 2.81, 23.57], [2.69, 3.72, 23.59], [0.0, 0.0, 23.59], [2.74, 6.5, 23.61], [3.92, 2.95, 26.18], [4.13, 0.14, 25.99], [6.49, 3.85, 25.76], [6.8, 6.61, 25.89], [2.44, 6.96, 28.87], [7.87, 21.91, 27.81], [2.4, 4.31, 28.36], [0.51, 2.52, 27.36], [1.42, 10.29, 7.53], [6.3, 15.04, 8.28], [3.77, 11.6, 8.23], [4.14, 13.99, 7.03], [0.42, 13.95, 9.86], [5.67, 7.15, 9.55], [7.97, 11.16, 9.85], [5.4, 10.05, 9.86], [4.21, 13.94, 12.08], [4.16, 11.16, 12.1], [1.47, 7.44, 12.1], [1.54, 10.25, 12.12], [5.46, 10.25, 14.38], [8.08, 11.16, 14.4], [5.39, 7.44, 14.4], [8.13, 13.94, 14.42], [1.52, 10.22, 16.68], [1.47, 7.44, 16.7], [4.16, 11.16, 16.7], [4.24, 13.97, 16.72], [0.32, 13.97, 18.98], [5.39, 7.44, 18.99], [8.08, 11.16, 18.99], [5.44, 10.22, 19.01], [4.21, 13.94, 21.27], [4.16, 11.16, 21.29], [1.47, 7.44, 21.29], [1.54, 10.25, 21.31], [5.46, 10.25, 23.57], [8.08, 11.16, 23.59], [5.39, 7.44, 23.59], [8.13, 13.94, 23.61], [1.51, 10.02, 25.76], [1.89, 7.24, 26.17], [4.09, 11.06, 25.89], [3.96, 13.88, 26.01], [7.77, 13.92, 27.76], [4.68, 7.36, 27.41], [7.84, 11.14, 27.8], [5.32, 10.06, 28.16], [6.81, 17.73, 7.53], [3.36, 0.16, 8.28], [1.32, 19.04, 8.23], [1.69, 21.43, 7.03], [5.81, 21.4, 9.86], [3.22, 14.59, 9.55], [5.53, 18.6, 9.85], [2.96, 17.49, 9.86], [1.77, 21.38, 12.08], [1.72, 18.6, 12.1], [6.86, 14.88, 12.1], [6.93, 17.69, 12.12], [3.01, 17.69, 14.38], [5.64, 18.6, 14.4], [2.94, 14.88, 14.4], [5.69, 21.38, 14.42], [6.91, 17.66, 16.68], [6.86, 14.88, 16.7], [1.72, 18.6, 16.7], [1.79, 21.41, 16.72], [5.71, 21.41, 18.98], [2.94, 14.88, 18.99], [5.64, 18.6, 18.99], [2.99, 17.66, 19.01], [1.77, 21.38, 21.27], [1.72, 18.6, 21.29], [6.86, 14.88, 21.29], [6.93, 17.69, 21.31], [3.01, 17.69, 23.57], [5.64, 18.6, 23.59], [2.94, 14.88, 23.59], [5.69, 21.38, 23.61], [6.96, 17.5, 25.73], [6.44, 14.79, 25.52], [1.71, 18.62, 25.89], [1.87, 21.41, 25.88], [5.3, 21.22, 28.4], [2.44, 15.06, 28.04], [5.27, 18.73, 27.46], [2.82, 17.75, 28.33], [3.26, 11.8, 49.0], [7.71, 11.67, 49.0], [5.15, 13.2, 48.76], [1.46, 12.86, 48.68], [7.68, 3.28, 48.45], [2.86, 3.26, 48.42], [7.33, 10.31, 47.05], [3.44, 10.24, 46.96], [7.26, 4.45, 46.86], [3.17, 4.48, 46.82], [5.37, 11.84, 46.98], [1.44, 9.07, 46.85], [1.31, 5.34, 46.83], [5.21, 3.84, 47.07], [1.49, 12.13, 46.87], [5.34, 8.73, 46.98], [7.48, 3.22, 45.35], [6.82, 6.09, 45.62], [3.69, 6.11, 45.61], [2.92, 3.22, 45.32], [1.35, 7.42, 45.3], [5.42, 12.93, 44.99], [1.5, 12.94, 44.99], [5.32, 7.57, 45.25], [3.11, 11.68, 44.74], [3.75, 8.88, 44.75], [6.92, 8.84, 44.72], [7.69, 11.68, 44.74], [3.28, 4.68, 43.22], [7.2, 4.67, 43.22], [3.4, 10.26, 43.22], [7.32, 10.25, 43.22], [1.34, 6.04, 43.22], [5.22, 3.31, 43.22], [5.38, 11.13, 43.22], [1.43, 9.38, 43.23], [5.28, 6.57, 43.22], [1.53, 13.94, 43.22], [3.72, 8.86, 41.67], [3.08, 11.65, 41.67], [7.7, 11.66, 41.67], [6.95, 8.85, 41.67], [5.42, 13.05, 41.35], [1.38, 7.47, 41.35], [5.3, 7.47, 41.35], [1.51, 13.05, 41.35], [6.88, 6.07, 41.03], [7.52, 3.28, 41.03], [2.9, 3.27, 41.03], [3.66, 6.08, 41.03], [7.32, 10.26, 39.48], [3.41, 10.26, 39.48], [7.2, 4.68, 39.48], [3.28, 4.67, 39.48], [5.38, 11.62, 39.48], [1.43, 8.89, 39.48], [1.34, 5.55, 39.48], [5.23, 3.8, 39.49], [1.49, 12.15, 39.48], [5.32, 8.36, 39.48], [7.52, 3.28, 37.93], [6.87, 6.07, 37.93], [3.66, 6.08, 37.93], [2.91, 3.27, 37.93], [1.38, 7.46, 37.61], [5.43, 13.05, 37.61], [1.51, 13.05, 37.61], [5.3, 7.47, 37.61], [3.09, 11.65, 37.29], [3.72, 8.86, 37.29], [6.94, 8.85, 37.29], [7.7, 11.67, 37.29], [3.28, 4.68, 35.74], [7.2, 4.67, 35.74], [3.4, 10.26, 35.74], [7.32, 10.25, 35.74], [1.34, 6.04, 35.74], [5.22, 3.31, 35.74], [5.38, 11.13, 35.74], [1.43, 9.38, 35.75], [5.28, 6.57, 35.74], [1.53, 13.94, 35.74], [3.76, 8.86, 34.23], [3.11, 11.69, 34.22], [7.7, 11.67, 34.22], [6.97, 8.83, 34.22], [5.44, 12.9, 33.96], [1.38, 7.44, 33.69], [5.34, 7.58, 33.72], [1.49, 12.95, 33.96], [6.82, 6.08, 33.38], [7.44, 3.22, 33.65], [2.9, 3.23, 33.54], [3.7, 6.11, 33.31], [7.37, 10.23, 31.97], [3.48, 10.25, 31.97], [7.22, 4.45, 32.14], [3.18, 4.56, 32.1], [5.51, 11.85, 31.94], [1.5, 9.04, 32.13], [1.29, 5.31, 32.14], [5.19, 3.78, 31.88], [1.51, 12.07, 32.11], [5.38, 8.74, 32.01], [7.66, 3.2, 30.64], [2.91, 3.49, 30.25], [5.19, 13.3, 30.16], [1.58, 12.86, 30.3], [3.35, 11.87, 30.11], [0.39, 11.2, 29.84], [3.01, 0.64, 49.0], [7.46, 0.51, 49.0], [4.9, 2.04, 48.76], [1.22, 1.69, 48.68], [7.93, 14.44, 48.45], [3.11, 14.42, 48.42], [7.58, 21.47, 47.05], [3.69, 21.4, 46.96], [7.51, 15.61, 46.86], [3.42, 15.65, 46.82], [5.12, 0.68, 46.98], [1.68, 20.23, 46.85], [1.56, 16.5, 46.83], [5.46, 15.0, 47.07], [1.25, 0.97, 46.87], [5.58, 19.89, 46.98], [7.73, 14.38, 45.35], [7.06, 17.25, 45.62], [3.94, 17.27, 45.61], [3.17, 14.39, 45.32], [1.6, 18.59, 45.3], [5.18, 1.77, 44.99], [1.25, 1.78, 44.99], [5.57, 18.74, 45.25], [2.86, 0.51, 44.74], [4.0, 20.05, 44.75], [7.17, 20.01, 44.72], [7.44, 0.52, 44.74], [3.53, 15.84, 43.22], [7.45, 15.84, 43.22], [3.65, 21.42, 43.22], [7.57, 21.42, 43.22], [1.59, 17.21, 43.22], [5.47, 14.47, 43.22], [5.62, 22.29, 43.22], [1.68, 20.55, 43.23], [5.53, 17.73, 43.22], [1.28, 2.78, 43.22], [3.97, 20.02, 41.67], [2.83, 0.49, 41.67], [7.45, 0.5, 41.67], [7.19, 20.01, 41.67], [5.18, 1.88, 41.35], [1.63, 18.63, 41.35], [5.55, 18.63, 41.35], [1.26, 1.88, 41.35], [7.13, 17.24, 41.03], [7.76, 14.44, 41.03], [3.15, 14.43, 41.03], [3.91, 17.25, 41.03], [7.57, 21.42, 39.48], [3.65, 21.42, 39.48], [7.45, 15.84, 39.48], [3.53, 15.84, 39.48], [5.13, 0.46, 39.48], [1.68, 20.05, 39.48], [1.58, 16.71, 39.48], [5.47, 14.97, 39.49], [1.24, 0.99, 39.48], [5.57, 19.53, 39.48], [7.77, 14.44, 37.93], [7.12, 17.23, 37.93], [3.91, 17.24, 37.93], [3.15, 14.43, 37.93], [1.63, 18.63, 37.61], [5.18, 1.88, 37.61], [1.26, 1.88, 37.61], [5.55, 18.63, 37.61], [2.84, 0.49, 37.29], [3.97, 20.02, 37.29], [7.19, 20.01, 37.29], [7.45, 0.5, 37.29], [3.53, 15.84, 35.74], [7.45, 15.84, 35.74], [3.65, 21.42, 35.74], [7.57, 21.42, 35.74], [1.59, 17.21, 35.74], [5.47, 14.47, 35.74], [5.62, 22.29, 35.74], [1.68, 20.55, 35.75], [5.53, 17.73, 35.74], [1.28, 2.78, 35.74], [3.99, 20.03, 34.22], [2.86, 0.51, 34.21], [7.44, 0.51, 34.23], [7.19, 20.0, 34.22], [5.17, 1.78, 33.94], [1.61, 18.61, 33.7], [5.56, 18.72, 33.74], [1.24, 1.77, 33.96], [7.07, 17.24, 33.45], [7.66, 14.39, 33.69], [3.15, 14.4, 33.55], [3.89, 17.28, 33.37], [7.54, 21.37, 31.99], [3.69, 21.41, 31.98], [7.46, 15.62, 32.15], [3.38, 15.72, 32.11], [5.16, 0.64, 31.96], [1.71, 20.21, 32.1], [1.5, 16.53, 32.07], [5.41, 15.17, 31.77], [1.22, 0.95, 32.1], [5.59, 19.86, 32.02], [7.87, 14.14, 30.88], [3.05, 14.5, 30.42], [5.04, 2.0, 30.15], [1.14, 1.64, 30.26], [3.0, 0.8, 30.09], [7.46, 0.39, 30.0]], "largest_force_eV_per_A": 0.064}, "notes_on_the_results": {"warnings": ["In the slab of La₂Zr₂O₇, the elements' potentials have shifted from the bulk's by amounts that differ by 0.41 eV, and their mean places its edges.", "La₂Zr₂O₇'s bare levels, and so the dipole, are those of its partly filled plane, and may be far from a real surface's. So may the line-up, where the crystals hardly bond."]}, "run_times": ["structure search with the learned potential PET-MAD and D3 (340 atoms): 961 s on 16 vCPUs (AMD EPYC).", "r²SCAN+rVV10 potentials and edges of a bulk crystal in our DFT code, 2 runs (8 to 22 atoms): 6 to 9 s each on 16 vCPUs (AMD EPYC).", "HSE06 band edges of a bulk crystal in our DFT code (8 atoms): 16 s on 16 vCPUs (AMD EPYC).", "HSE06 band edges of a bulk crystal in our DFT code (22 atoms): 13 s on 60 vCPUs (AMD EPYC).", "r²SCAN+rVV10 relaxation of a slab in our DFT code (340 atoms): 3,626 s on 60 vCPUs (Intel Xeon).", "r²SCAN+rVV10 single point of a slab in our DFT code (340 atoms): 1,601 s on 60 vCPUs (Intel Xeon).", "r²SCAN+rVV10 relaxation of a slab in our DFT code, 2 runs (120 to 220 atoms): 503 to 874 s each on 16 vCPUs (Intel Xeon).", "r²SCAN+rVV10 single point of a slab in our DFT code, 2 runs (120 to 220 atoms): 367 to 533 s each on 16 vCPUs (Intel Xeon)."]}